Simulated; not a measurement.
{"property": "nucleation of a metal on a surface: a small cluster, flat against heaped", "metal": "Al", "atoms": 6, "substrate": "bare WC(0001), ending in W", "series": ["Al clusters on bare WC(0001), ending in W, by the number of atoms", "Clusters of 6 atoms on bare WC(0001), ending in W, by the metal", "Clusters of 6 Al atoms, by the substrate"], "slab": "The slab was cut from the bulk crystal, with 7 atomic layers, and W outermost on both sides. The lowest 3 are held at the bulk's places. Its cell has 84 atoms.", "method": "Plane-wave PAW DFT, with a dipole correction, a 3×3 k-mesh and 0.15 eV of Gaussian smearing, from which the energies are extrapolated to none. r²SCAN+rVV10 (cutoff 450 eV) chose the structures. RPBE (420 eV) and PBEsol (420 eV) relaxed those again wherever they give a value, with no wider search. All are on r²SCAN+rVV10's lattice. In the DFT code each final energy had a search for lower electronic states with collinear spins, which doesn't try every magnetic order. There is no spin–orbit, zero-point or thermal term, and no vibrations were calculated. The free atom is in each method's lowest state, which needn't be the real atom's.", "search": "The learned potentials PET-MAD-S v1.6.0 and PET-OMat-S v1.0.0 (with D3) and a third one relaxed 490 random, grown and altered starts, and any that split or came within 4.3 Å of its periodic image was dropped. r²SCAN+rVV10 at 450 eV on a 2×2 k-mesh shifted off Γ began to relax 14 of their low structures, and went on with 6, of which 3 had the full settings. A potential also chose some of the relaxations' steps, but every structure here ends on DFT's own forces (at most 0.06 eV/Å, or 0.08 in the other relaxed methods). PBEsol's values for the lone adatom are from another structure, which another search had chosen, and which is 0.10 eV lower in that method. RPBE's values for the lone adatom are from another structure, which another search had chosen, and which is 0.11 eV lower in that method. The lone adatom was relaxed from a structure that another search had found.", "definitions": "A cluster is heaped if an atom sits on top of others, or stands over 1.2 Å above one and clearly further from the slab, so an upright one counts. Any other is called flat, and can be tilted, puckered or even three-dimensional. Either may be a saddle. One under which a bond of the slab has parted counts apart, as reacted. Reactions, alloying and defects weren't searched for. But for their difference, the energies are of the lower of flat and heaped, and a positive binding is a gain.", "known_errors": "This method missed our own marks against measurements. In r²SCAN+rVV10, dimers' binding on metals had a median error of 47% (0.09 eV; always guessing the measured median gives 34%), too strong in 6 of 14, with the right sign in 10 of 11 changes over 0.1 eV. Lone atoms' binding, nearly all on metals, had a median error of 26% (0.53 eV; always guessing the measured median gives 15%), too strong in 21 of 26, with the right sign in 48 of 62 changes over 0.1 eV. Whether the flat cluster of six is the lower gave the observed wetting in 50 of 59 pairs, and wrongly said 'wets' in 9 and 'does not wet' in 0, while guessing that metals alone are wetted gets 50. No nitride, silica or passivated face was among these. A search of twice the effort from another seed, on 25 random pairs of this sort, ended over 0.1 eV lower for 8 of 129 structures and as much higher for 1 (by at most 1.2 eV, or 11% of that one's binding against free atoms). It found 6 forms that the first hadn't, and missed 3. With a denser mesh (and a metal one layer thicker) or a wider sheet, the binding per atom of 12 clusters of four against free atoms moved by at most 0.09 eV (2%). Heaped less flat moved by at most 0.11 eV (10% of its mean size), but for one case whose new search missed the lowest heap, by 2.0 eV.", "doubts": ["Some of these results are doubtful; see the notes after them."], "energies_eV": {"binding per atom, against lone adatoms": {"r²SCAN+rVV10": 1.06, "RPBE": 1.0, "PBEsol": 1.1}, "binding of the last atom, against a lone adatom": {"r²SCAN+rVV10": 1.7, "RPBE": 1.53, "PBEsol": 1.66}, "energy per atom over the bulk metal": {"r²SCAN+rVV10": -0.78, "RPBE": -0.63, "PBEsol": -0.73}, "binding per atom, against free atoms": {"r²SCAN+rVV10": 4.52, "RPBE": 3.78, "PBEsol": 4.54}, "binding against two clusters, of 4 and 2 atoms": {"r²SCAN+rVV10": 2.01, "RPBE": 1.92, "PBEsol": 2.06}, "binding against two clusters, of 3 and 3 atoms": {"r²SCAN+rVV10": 1.44, "RPBE": 1.33, "PBEsol": 1.39}}, "agreement_on_the_sign": {"binding per atom, against lone adatoms": "all 3 methods agree"}, "changes_of_form": ["Of the heaped structures that r²SCAN+rVV10 followed, 3 became flat and 2 came too near its periodic image. So the one that is given may be barely stable, or a saddle."], "structures_in_r²SCAN+rVV10": {"surface_cell_ang": [[10.07, 0.0], [-5.04, 8.72]], "flat": {"shape": "planar", "raised_atoms": 0, "distances_between_neighbours_ang": [2.62, 2.62, 2.62, 2.62, 2.62, 2.62, 2.94, 2.94, 2.94], "each_atom's_nearest_in_the_slab_ang": ["W 2.74, W 2.75, W 2.76", "W 2.74, W 2.74, W 2.76", "W 2.74, W 2.75, W 2.76", "W 2.65, W 2.65, W 2.92", "W 2.65, W 2.65, W 2.92", "W 2.65, W 2.65, W 2.92"], "heights_over_the_clean_slab's_highest_atom_but_H_ang": [2.18, 2.17, 2.18, 2.14, 2.14, 2.14], "largest_move_of_a_slab_atom_but_H_ang": 0.08, "bader_charge_e": 2.47, "atoms'_Hirshfeld_moments_muB": [0.0, 0.0, 0.0, 0.0, 0.0, 0.0], "moment_of_the_cell_muB": 0.0, "work_function_eV": 4.1, "binding_within_the_cluster_lifted_off_and_frozen_eV": 10.78, "binding_of_that_frozen_cluster_to_the_slab_eV": 16.33, "distance_to_its_periodic_image_ang": 5.4, "atoms_from_its_middle_ang": ["Al 0.85 -1.47 0.02", "Al 0.85 1.47 0.02", "Al -1.70 0.00 0.02", "Al -1.51 -2.61 -0.02", "Al -1.51 2.61 -0.02", "Al 3.02 0.00 -0.02"], "nearest_slab_atoms_ang": ["W -2.59 1.44 -2.14", "W 2.55 -1.52 -2.14", "W 0.05 2.97 -2.14", "W 2.55 1.52 -2.14", "W 0.05 -2.97 -2.14", "W -2.59 -1.44 -2.14", "W 0.00 0.00 -2.17", "W -2.50 -4.33 -2.15", "W 5.01 0.00 -2.15", "W -2.50 4.34 -2.15"]}, "heaped": {"shape": "three-dimensional", "raised_atoms": 2, "distances_between_neighbours_ang": [2.57, 2.57, 2.59, 2.59, 2.67, 2.68, 2.71, 2.78, 2.81, 2.85, 2.87], "each_atom's_nearest_in_the_slab_ang": ["W 2.65, W 2.65, W 2.95", "W 4.57", "W 3.84", "W 2.58, W 2.75", "W 2.73, W 2.74, W 2.78", "W 2.57, W 2.70"], "heights_over_the_clean_slab's_highest_atom_but_H_ang": [2.16, 4.37, 3.86, 2.17, 2.17, 2.14], "largest_move_of_a_slab_atom_but_H_ang": 0.1, "atoms'_Hirshfeld_moments_muB": [0.0, 0.0, 0.0, 0.0, 0.0, 0.0], "moment_of_the_cell_muB": 0.0, "work_function_eV": 4.57, "binding_within_the_cluster_lifted_off_and_frozen_eV": 11.47, "binding_of_that_frozen_cluster_to_the_slab_eV": 12.15, "distance_to_its_periodic_image_ang": 5.7, "atoms_from_its_middle_ang": ["Al 0.01 1.69 -0.65", "Al 1.12 0.27 1.56", "Al -1.41 0.18 1.05", "Al 0.21 -1.17 -0.64", "Al 2.42 0.55 -0.64", "Al -2.34 -1.51 -0.67"], "nearest_slab_atoms_ang": ["W -3.59 -0.91 -2.84", "W 1.60 -0.98 -2.81", "W 1.55 2.02 -2.78", "W -1.06 0.49 -2.76", "W -0.95 -2.44 -2.80", "W 4.07 0.50 -2.84", "W -0.99 3.42 -2.82", "W -3.49 -3.84 -2.80"]}}, "lone_adatom": {"binding_against_the_free_atom_eV": {"r²SCAN+rVV10": 3.46, "RPBE": 2.78, "PBEsol": 3.44}, "in_r²SCAN+rVV10": {"each_atom's_nearest_in_the_slab_ang": ["W 2.60, W 2.60"], "heights_over_the_clean_slab's_highest_atom_but_H_ang": [2.1], "largest_move_of_a_slab_atom_but_H_ang": 0.07, "bader_charge_e": 0.61, "atoms'_Hirshfeld_moments_muB": [0.8], "moment_of_the_cell_muB": 2.0, "work_function_eV": 4.75}}, "free_atom's_unpaired_electrons": {"r²SCAN+rVV10": 1.0, "RPBE": 1.0, "PBEsol": 1.0}, "bulk_metal_cohesive_energy_eV": {"r²SCAN+rVV10": 3.74, "RPBE": 3.16, "PBEsol": 3.81}, "clean_slab_in_r²SCAN+rVV10": {"work_function_eV": 5.18}, "other_runs": "Those of the lone adatom, the clean slab and the other references are in this pair's record of two atoms, and each smaller cluster's in its own.", "notes_on_the_results": {"doubts": ["With 6 Al, a heaped structure that was about 1.7 eV lower on the rough settings didn't keep that form as it was relaxed further. So the heaped one that is left lies high, and the energies that would rest on it are left out.", "With 4, 5 and 6 Al a learned potential gave a lower structure that came too near its periodic image, such as an endless chain, so a larger cell may hold a lower and longer shape."]}, "run_times": ["relaxations with a learned potential, and not DFT, 5 runs (90 atoms): 1 to 25 s each on one shared H100.", "search for a cluster's structures on the learned potential PET-MAD-S v1.6.0 (90 atoms): 451 s on 8 vCPUs (Intel Xeon).", "search for a cluster's structures on the learned potential PET-OMat-S v1.0.0 (90 atoms): 303 s on 8 vCPUs (Intel Xeon).", "r²SCAN+rVV10 points of a first look at a cluster, in the DFT code, 5 runs (90 atoms): 66 to 74 s each on 8 vCPUs (AMD EPYC, Intel Xeon).", "r²SCAN+rVV10 points of a first look at a cluster (first steps chosen on PET-MAD-S v1.6.0, corrected to them), in the DFT code, 5 runs (90 atoms): 74 to 397 s each on 8 vCPUs (AMD EPYC, AMD EPYC 9755, Intel Xeon).", "r²SCAN+rVV10 points of a first look at a cluster (first steps chosen on PET-OMat-S v1.0.0, corrected to them), in the DFT code, 4 runs (90 atoms): 75 to 547 s each on 8 vCPUs (AMD EPYC 9755, Intel Xeon).", "r²SCAN+rVV10 points that relax a cluster (first steps chosen on PET-MAD-S v1.6.0, corrected to them), in the DFT code (90 atoms): 253 s on 8 vCPUs (AMD EPYC).", "r²SCAN+rVV10 points that relax a cluster, with the search for lower states (first steps chosen on PET-OMat-S v1.0.0, corrected to them), in the DFT code, 2 runs (90 atoms): 518 to 2,688 s each on 16 vCPUs (Intel Xeon).", "r²SCAN+rVV10 points that relax a cluster, with the search for lower states, in the DFT code, 2 runs (90 atoms): 1,772 to 4,968 s each on 16 vCPUs (Intel Xeon).", "r²SCAN+rVV10 points that relax a cluster, in the DFT code (90 atoms): 370 s on 8 vCPUs (AMD EPYC).", "RPBE points that relax a cluster, with the search for lower states (first steps chosen on PET-OMat-S v1.0.0, corrected to them), in the DFT code, 2 runs (90 atoms): 279 to 354 s each on 16 vCPUs (AMD EPYC, Intel Xeon).", "PBEsol points that relax a cluster, with the search for lower states (first steps chosen on PET-OMat-S v1.0.0, corrected to them), in the DFT code, 2 runs (90 atoms): 284 to 530 s each on 16 vCPUs (Intel Xeon).", "r²SCAN+rVV10 single points of a cluster lifted off its slab, with the search for lower states, in the DFT code, 2 runs (6 atoms): 118 to 294 s each on 8 vCPUs (AMD EPYC, Intel Xeon)."]}